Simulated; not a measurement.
{"title": "Ordered monolayers of R–COOH (R = phenyl) on bare rutile GeO₂(110)", "method": "Plane-wave PAW DFT in VASP 6.6.1, at 0 K with no vibrations. rev-vdW-DF2 relaxed the structures, and r²SCAN+rVV10, optB88-vdW and BEEF-vdW are single points on those. The three vdW-DFs use VASP's recommended PAW datasets at 500 eV, and r²SCAN+rVV10 harder ones at 600 eV. The single points have real-space projectors, a dipole correction and on a metal a finer mesh of k-points than the relaxations. Smearing is Gaussian, of 0.15 eV on a metal and otherwise 0.03, and energies are extrapolated to none. At each density, rigid molecules with extended chains were packed from random starts, the learned potential PET-MAD-S with D3 relaxed and varied the best of those, and DFT relaxed the lowest few. The free molecule is the lowest of up to four conformers, with its chain extended. A second search on the potential began from the lowest arrangements of the heads and their protons that it had found with ethyl tails.", "known_errors": "This kind of calculation missed our marks against measured monolayers, each of which was compared at its measured density, or else at the one with the lowest energy per molecule. For 33 layers the change of work function was off by 0.5 to 0.6 eV (69 to 87%, by the functional), mostly too negative, which is about as poor as guessing one value. Only 8 of those were measured from a clean face, and there rev-vdW-DF2 was off by 0.4 eV (56%). The tilts of 22 were off by 23° (109%), mostly too large. The thicknesses of 13 were off by 18%, and the densities of 18 by 19%, both mostly too small. The energies are unchecked. A second, harder search of 55 random layers found a packing over 0.1 eV lower for 3 of them, by up to 0.3 eV (16%). It moved their changes of work function, which depend strongly on the packing, by about 0.14 eV (12%) on average, and by up to 1.6 eV. Finer k-points moved 16 layers' energies by at most 0.02 eV (0.3% on average). The layer is a perfect crystal with at most three molecules in its cell, on a flat face. So small a cell can space the heads unevenly, which overstates a layer's crowding. A real layer has disordered chains, domains and pinholes, and may rebuild the face, as thiolates do on Cu, Ag and Au by binding adatoms. The search started from the stated form of the head, with acidic protons free to move, so another form may be lower. No barrier to forming the layer, or to its falling apart, was calculated. The energies leave out the entropy that a gas loses on binding, and any solvent, so they don't by themselves say which density forms. ", "face": {"name": "bare rutile GeO₂(110)", "made": "The slab was cut from the bulk crystal, with 4 trilayers, of which the lowest 2 are held. Its back is bare and relaxed. It keeps the lattice constants of r²SCAN+rVV10, and was relaxed again in each layer's own cell.", "caveat": "Binding on this face changes with the number of layers. On the bare slab, split water is bound about 0.1 eV (7%) more weakly than with five or six."}, "molecule": {"formula": "C₇H₆O₂", "smiles": "OC(=O)c1ccccc1", "R": "phenyl"}, "equation": "R–COOH → RCOO* + H*", "notation": "* marks what is on the face, and a negative energy is downhill from the clean face and the gas. The H* is on one of the face's anions. A tilt is from the face's normal, and the thickness runs from the clean face's highest atom to each molecule's highest, both other than H, and is averaged over the cell's molecules. The change of work function is that of the vacuum level over the face, against that under the slab. It leaves out band bending.", "layers": [{"molecules_per_nm²": 4.2, "area_per_molecule_Å²": 23.8, "molecules_in_the_cell": 3, "k_points": "2×3", "energy_of_the_equation_per_molecule_eV": {"rev-vdW-DF2": -2.03, "r²SCAN+rVV10": -2.34, "optB88-vdW": -2.26, "BEEF-vdW": -1.48}, "energy_per_area_in_rev-vdW-DF2_eV_per_nm²": -8.5, "change_of_work_function_eV": {"rev-vdW-DF2": -2.81, "r²SCAN+rVV10": -2.89, "optB88-vdW": -2.82, "BEEF-vdW": -2.76}, "tilt_of_each_tail_degrees": [12, 33, 34], "thickness_Å": 5.4, "each_molecule's_bonds_to_the_face_Å": ["O–Ge 1.98, O–Ge 2.00", "O–Ge 1.98", "O–Ge 2.03"], "packings_relaxed_with_the_potential": 473, "DFT's_other_packings_above_it_eV_per_molecule": [0.01, 0.01, 0.02]}, {"molecules_per_nm²": 3.74, "area_per_molecule_Å²": 26.8, "molecules_in_the_cell": 2, "k_points": "2×3", "energy_of_the_equation_per_molecule_eV": {"rev-vdW-DF2": -2.13, "r²SCAN+rVV10": -2.46, "optB88-vdW": -2.35, "BEEF-vdW": -1.63}, "energy_per_area_in_rev-vdW-DF2_eV_per_nm²": -8.0, "change_of_work_function_eV": {"rev-vdW-DF2": -2.81, "r²SCAN+rVV10": -2.89, "optB88-vdW": -2.82, "BEEF-vdW": -2.75}, "tilt_of_each_tail_degrees": [11, 34], "thickness_Å": 5.4, "each_molecule's_bonds_to_the_face_Å": ["O–Ge 1.98, O–Ge 1.99", "O–Ge 2.02"], "packings_relaxed_with_the_potential": 476, "DFT's_other_packings_above_it_eV_per_molecule": [0.01, 0.11]}, {"molecules_per_nm²": 2.8, "area_per_molecule_Å²": 35.7, "molecules_in_the_cell": 1, "k_points": "3×3", "energy_of_the_equation_per_molecule_eV": {"rev-vdW-DF2": -2.19, "r²SCAN+rVV10": -2.61, "optB88-vdW": -2.38, "BEEF-vdW": -1.73}, "energy_per_area_in_rev-vdW-DF2_eV_per_nm²": -6.1, "change_of_work_function_eV": {"rev-vdW-DF2": -3.04, "r²SCAN+rVV10": -3.14, "optB88-vdW": -3.05, "BEEF-vdW": -2.99}, "tilt_of_each_tail_degrees": [13], "thickness_Å": 5.4, "each_molecule's_bonds_to_the_face_Å": ["O–Ge 1.98, O–Ge 2.05"], "packings_relaxed_with_the_potential": 187, "DFT's_other_packings_above_it_eV_per_molecule": [0.0, 0.01]}], "between_the_densities": {"molecules_per_nm²_with_the_lowest_energy_per_molecule": {"rev-vdW-DF2": 2.8, "r²SCAN+rVV10": 2.8, "optB88-vdW": 2.8, "BEEF-vdW": 2.8}, "one_density_is_within_0.05_eV_of_the_lowest_in_every_method": true, "energy_of_each_added_molecule_eV": {"from 2.80 to 3.74 per nm²": {"rev-vdW-DF2": -1.9, "r²SCAN+rVV10": -2.0, "optB88-vdW": -2.3, "BEEF-vdW": -1.3}, "from 3.74 to 4.20 per nm²": {"rev-vdW-DF2": -1.3, "r²SCAN+rVV10": -1.4, "optB88-vdW": -1.6, "BEEF-vdW": -0.3}}, "note": "An added molecule's energy is a small difference between two layers, which magnifies their errors several times."}, "structure_of_one_layer": {"molecules_per_nm²": 4.2, "cell_Å": [[-10.619, 0.0, 0.0], [1.318, -6.722, 0.0], [0.0, 0.0, 36.0]], "atoms_Å": ["O -8.80 -2.52 1.00 held", "Ge -6.98 -5.04 2.46 held", "Ge -7.64 -1.68 2.07 held", "O -6.49 -3.26 2.16 held", "O -8.78 -0.10 2.16 held", "O -8.80 -2.52 3.44 held", "O -6.98 -5.04 4.26 held", "Ge -8.80 -2.52 5.28 held", "Ge -5.82 -4.20 5.51 held", "O -8.35 -0.69 5.39 held", "O -6.92 -2.67 5.39 held", "O -6.98 -5.04 6.68 held", "O -8.81 -2.52 7.29", "Ge -6.98 -5.04 8.63", "Ge -7.64 -1.68 8.51", "O -6.52 -3.22 8.55", "O -8.76 -0.14 8.57", "O -8.81 -2.54 9.75", "O -6.99 -5.03 10.49", "Ge -8.78 -2.51 11.65", "Ge -5.86 -4.22 11.80", "O -8.37 -0.69 11.61", "O -6.92 -2.66 11.59", "O -6.99 -5.04 12.98", "O -6.47 -0.84 1.00 held", "Ge -4.65 -3.36 2.46 held", "Ge -5.31 0.00 2.07 held", "O -4.17 -1.58 2.16 held", "O -5.14 -5.14 2.16 held", "O -6.47 -0.84 3.44 held", "O -4.65 -3.36 4.26 held", "Ge -6.47 -0.84 5.28 held", "Ge -3.49 -2.52 5.51 held", "O -4.71 -5.73 5.39 held", "O -4.60 -0.99 5.39 held", "O -4.65 -3.36 6.68 held", "O -6.47 -0.84 7.29", "Ge -4.66 -3.36 8.63", "Ge -5.31 0.01 8.52", "O -4.20 -1.54 8.58", "O -5.11 -5.17 8.56", "O -6.47 -0.82 9.75", "O -4.65 -3.40 10.52", "Ge -6.50 -0.84 11.67", "Ge -3.53 -2.53 11.74", "O -4.70 -5.77 11.80", "O -4.61 -0.99 11.76", "O -4.69 -3.33 12.97", "O -2.83 -5.88 1.00 held", "Ge -2.33 -1.68 2.46 held", "Ge -1.67 -5.04 2.07 held", "O -0.52 -6.63 2.16 held", "O -2.81 -3.46 2.16 held", "O -2.83 -5.88 3.44 held", "O -2.33 -1.68 4.26 held", "Ge -2.83 -5.88 5.28 held", "Ge -1.16 -0.84 5.51 held", "O -2.38 -4.05 5.39 held", "O -0.95 -6.03 5.39 held", "O -2.33 -1.68 6.68 held", "O -2.83 -5.88 7.31", "Ge -2.33 -1.68 8.62", "Ge -1.68 -5.04 8.54", "O -0.56 -6.59 8.58", "O -2.78 -3.49 8.59", "O -2.83 -5.89 9.80", "O -2.35 -1.66 10.54", "Ge -2.85 -5.89 11.74", "Ge -1.15 -0.82 11.73", "O -2.39 -4.06 11.75", "O -0.96 -6.01 11.82", "O -2.30 -1.72 13.02", "O -0.51 -4.20 1.00 held", "Ge -0.00 -0.00 2.46 held", "Ge 0.66 -3.36 2.07 held", "O -8.82 -4.95 2.16 held", "O -0.49 -1.78 2.16 held", "O -0.51 -4.20 3.44 held", "O -0.00 -0.00 4.26 held", "Ge -0.51 -4.20 5.28 held", "Ge -8.14 -5.88 5.51 held", "O -0.06 -2.37 5.39 held", "O -9.25 -4.35 5.39 held", "O -0.00 -0.00 6.68 held", "O -0.52 -4.20 7.31", "Ge -0.00 0.00 8.63", "Ge 0.65 -3.37 8.51", "O -8.85 -4.91 8.55", "O -0.47 -1.82 8.60", "O -0.50 -4.21 9.79", "O -0.02 0.06 10.53", "Ge -0.51 -4.19 11.70", "Ge -8.10 -5.85 11.80", "O -0.04 -2.35 11.70", "O -9.28 -4.32 11.82", "O 1.34 -6.76 12.99", "O -8.54 -2.42 13.62", "C -7.57 -1.81 14.19", "O -6.70 -1.03 13.65", "C -7.42 -2.07 15.64", "C -7.47 -3.39 16.09", "C -7.33 -3.66 17.45", "C -7.19 -2.61 18.36", "C -7.17 -1.29 17.91", "C -7.26 -1.01 16.55", "H -7.59 -4.20 15.36", "H -7.34 -4.70 17.80", "H -7.11 -2.82 19.43", "H -7.07 -0.47 18.62", "H -7.23 0.02 16.17", "O -3.92 -4.51 14.92", "C -3.25 -5.59 14.80", "O -2.76 -6.07 13.71", "C -2.96 -6.36 16.04", "C -2.49 -7.68 15.95", "C -2.23 -8.40 17.12", "C -2.43 -7.80 18.37", "C -2.91 -6.49 18.45", "C -3.19 -5.78 17.29", "H -2.33 -8.12 14.97", "H -1.85 -9.42 17.04", "H -2.21 -8.37 19.28", "H -3.07 -6.03 19.43", "H -3.59 -4.76 17.34", "O -11.31 -3.83 13.69", "C -10.77 -4.31 14.77", "O -10.17 -5.41 14.85", "C -10.90 -3.47 15.99", "C -10.95 -4.08 17.25", "C -10.97 -3.30 18.40", "C -10.90 -1.90 18.30", "C -10.84 -1.29 17.05", "C -10.86 -2.07 15.89", "H -10.97 -5.17 17.32", "H -11.03 -3.77 19.38", "H -10.90 -1.29 19.21", "H -10.77 -0.21 16.96", "H -10.77 -1.60 14.92", "H 0.89 -6.15 13.76", "H -4.28 -3.93 13.89", "H -1.77 -2.43 13.49"]}, "run_times": ["rev-vdW-DF2 relaxation of a molecule in VASP, with the learned potential PET-MAD-S choosing the steps (15 atoms): 346 s on 32 vCPUs (AMD EPYC).", "single points of a molecule in VASP, in rev-vdW-DF2, optB88-vdW, BEEF-vdW (15 atoms): 244 s on 32 vCPUs (AMD EPYC).", "single points of a molecule in VASP, in r²SCAN+rVV10 (15 atoms): 182 s on 32 vCPUs (AMD EPYC).", "search over packings with the learned potential PET-MAD-S and D3, 12 runs (94 to 141 atoms): 507 to 2,311 s each on 32 vCPUs (AMD EPYC, Intel Xeon).", "rev-vdW-DF2 relaxation in VASP, with the learned potential PET-MAD-S choosing the steps, 17 runs (63 to 141 atoms): 292 to 1,934 s each on 32 vCPUs (AMD EPYC, Intel Xeon).", "single points in VASP, in rev-vdW-DF2, optB88-vdW, BEEF-vdW, 5 runs (63 to 141 atoms): 595 to 1,898 s each on 32 vCPUs (AMD EPYC, Intel Xeon).", "single points in VASP, in r²SCAN+rVV10, 6 runs (48 to 141 atoms): 500 to 2,014 s each on 32 vCPUs (AMD EPYC, Intel Xeon).", "single points in VASP, in rev-vdW-DF2, with spin, 3 runs (63 to 141 atoms): 281 to 1,246 s each on 32 vCPUs (AMD EPYC).", "search over packings with the learned potential PET-MAD-S and D3, 6 runs (59 to 63 atoms): 228 to 391 s each on 16 vCPUs (AMD EPYC, Intel Xeon).", "rev-vdW-DF2 relaxation in VASP, with the learned potential PET-MAD-S choosing the steps, 3 runs (48 atoms): 387 to 661 s each on 16 vCPUs (AMD EPYC, Intel Xeon).", "single points in VASP, in rev-vdW-DF2, optB88-vdW, BEEF-vdW (48 atoms): 1,062 s on 16 vCPUs (AMD EPYC)."]}